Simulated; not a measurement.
{"formula": "YRuIn3", "space_group": "Pm-3m", "property": "plasma frequency and Fermi velocity", "method": {"name": "r²SCAN", "program": "The DFT code and BoltzTraP2 26.3.1", "known_error": "In our tests on 28 metals, its plasma frequencies missed the measured ones by 13% in the median and were mostly too high, most of all in the magnets Fe and FeSn, at 1.7 and 2.6 times the measured."}, "notes": ["BoltzTraP2 interpolated the bands from 85 irreducible k-points. The sums over the Fermi surface are at 300 K, without spin–orbit coupling. The plasma frequency is Drude's, unscreened. All electrons are taken to have one mean free path λ, which isn't calculated. Correlations that make electrons heavier are left out."], "values": {"plasma_frequency_eV": 3.23, "rms_fermi_velocity_1e5_m_per_s": 5.47, "resistivity_times_mean_free_path_1e-16_ohm_m2": 26.9}, "structure": {"cell": {"a": 6.833}, "sites": [["Y", "3c", 0, 0.5, 0.5], ["Ru", "3d", 0.5, 0, 0], ["In", "1b", 0.5, 0.5, 0.5], ["In", "8g", 0.2179, 0.2179, 0.2179]], "relaxed_in": "r²SCAN", "starting_structure": "a guess, made by putting other elements into another crystal's structure, and relaxing or resizing it with learned potentials"}, "ground_state": {"method": "r²SCAN", "program": "dft", "energy_above_hull_meV_per_atom": 11, "magnetic_order": "none"}, "notes_on_the_results": {"notes": ["On their own k-mesh, these sums have 0.28 states per eV and atom at the Fermi level."]}, "run_times": {"this_property": ["r²SCAN single point with band energies (15 atoms, 128 k-points, bands at 19 k-points): 20 s on 4 vCPUs (AMD EPYC).", "r²SCAN single point with band energies, 4 runs (15 atoms, 128 k-points): from 7 s (bands at 40 k-points) to 46 s (bands at 320 k-points) on 16 vCPUs (AMD EPYC), summing to 91 s.", "BoltzTraP2, band interpolation and Boltzmann transport, 3 runs (15 atoms, 6 bands): from 3 s (19 irreducible k-points) to 3 s (85 irreducible k-points) on 4 vCPUs (AMD EPYC), summing to 9 s.", "Together these used 26 vCPU-minutes."]}}